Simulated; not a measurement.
{"series": "Wet etching by HF with H₃O⁺, with 3 further water molecules: Si–OH, with H or SiH₃ on the centre", "what_changes": "the number of SiH₃ groups on the centre", "about": "These values are gathered from the members' own records, and the series may have further members that aren't given here. A pair of members is compared in the methods that have both. The methods disagree on it if two put it in opposite orders, each by more than any stated margin, and it's otherwise too close to tell if one is within that margin. Signs are counted likewise. A percentage is null where the mean size is within the margin. Agreement between methods doesn't show that they're right.", "quantities": [{"quantity": "the free-energy barrier at 25 °C, in kJ/mol, as the largest rise from the separate reactants, their complex or an intermediate", "methods_and_checks": ["Each cluster is a free molecule, whose name gives the bond that breaks after a dash, or as atoms 1 and 2 of its SMILES, and one step's rate isn't a film's etch rate. The functionals' values are def2-TZVPD single points by PySCF 2.15.1, in SMD water unless another continuum is named, on B3LYP-D4's structures, which a learned potential proposed, and with B3LYP-D4's vibrations. Any CCSD(T) is Psi4 1.11's DLPNO, with MP2's correction to the basis limit and ωB97M-V's solvation. The separate reactants are the cluster alone, and the etchant with its waters, each at 1 mol/L but for water, which is pure. Every method's barrier is along the path whose top is the lowest found by ωB97M-V, though it may start from a minimum beside that path, and every method's highest free energy is on that same path, which needn't be the lowest by the other methods. These calculations missed their check against measurements. ωB97M-V's barriers are 13 kJ/mol (17%) off on average for molecules in water, and order 49 of 53 clearly different pairs rightly, but its differences are about as far off as the measured ones are large. Against films' etch rates it's 27 kJ/mol (30%) off for Si, Ge and their compounds, and 44 (54%) too low for metals' oxides. It orders only 24 of 35 clear pairs of films rightly, and wrongly makes nitride faster than silica in dilute HF, and Ge slower than Si in H₂O₂.", "The etchant's parts start together, and the cost of bringing them together from a dilute bath is left out."], "members": [{"member": "SiH₃–OH", "note": "Associative. Its zero leaves out the coming together of HF and H₃O⁺ from a dilute bath, whose free energy is +21 kJ/mol by ωB97M-V at 1 mol/L, from three waters round each.", "ωB97M-V": 45.6, "PBE0-D3(BJ)": 45.6, "r²SCAN-D4": 44.3, "LC-ωPBE-D3(BJ)": 45.9, "CCSD(T)": 51.7, "ωB97M-V in C-PCM": 47.2}, {"member": "SiH₂(SiH₃)–OH", "note": "Associative. Its zero leaves out the coming together of HF and H₃O⁺ from a dilute bath, whose free energy is +21 kJ/mol by ωB97M-V at 1 mol/L, from three waters round each.", "ωB97M-V": 45.8, "PBE0-D3(BJ)": 46.8, "r²SCAN-D4": 44.5, "LC-ωPBE-D3(BJ)": 45.9, "CCSD(T)": 55.4, "ωB97M-V in C-PCM": 51.1}, {"member": "Si(SiH₃)₃–OH", "note": "Direct. Its zero leaves out the coming together of HF and H₃O⁺ from a dilute bath, whose free energy is +21 kJ/mol by ωB97M-V at 1 mol/L, from three waters round each.", "ωB97M-V": 45.5, "PBE0-D3(BJ)": 54.2, "r²SCAN-D4": 51.9, "LC-ωPBE-D3(BJ)": 47.7, "ωB97M-V in C-PCM": 48.6}], "agreement": {"margin": 4.0, "all methods": {"on_each_member's_sign": {"agree": 3, "disagree": 0}, "on_each_pair's_order": {"agree": 0, "disagree": 0, "too_close_to_tell": 3}}, "PBE0-D3(BJ) against ωB97M-V": {"on_each_member's_sign": {"agree": 3, "disagree": 0}, "on_each_pair's_order": {"agree": 0, "disagree": 0, "too_close_to_tell": 3}, "mean_difference": 3.23, "mean_absolute_difference_as_percent_of_the_mean_size": 7.1, "mean_absolute_difference_in_changes_between_members_as_percent_of_their_mean_size": null}, "r²SCAN-D4 against ωB97M-V": {"on_each_member's_sign": {"agree": 3, "disagree": 0}, "on_each_pair's_order": {"agree": 0, "disagree": 0, "too_close_to_tell": 3}, "mean_difference": 1.27, "mean_absolute_difference_as_percent_of_the_mean_size": 6.6, "mean_absolute_difference_in_changes_between_members_as_percent_of_their_mean_size": null}, "LC-ωPBE-D3(BJ) against ωB97M-V": {"on_each_member's_sign": {"agree": 3, "disagree": 0}, "on_each_pair's_order": {"agree": 0, "disagree": 0, "too_close_to_tell": 3}, "mean_difference": 0.867, "mean_absolute_difference_as_percent_of_the_mean_size": 1.9, "mean_absolute_difference_in_changes_between_members_as_percent_of_their_mean_size": null}, "ωB97M-V in C-PCM against ωB97M-V": {"on_each_member's_sign": {"agree": 3, "disagree": 0}, "on_each_pair's_order": {"agree": 0, "disagree": 0, "too_close_to_tell": 3}, "mean_difference": 3.33, "mean_absolute_difference_as_percent_of_the_mean_size": 7.3, "mean_absolute_difference_in_changes_between_members_as_percent_of_their_mean_size": null}, "CCSD(T) against ωB97M-V": {"on_each_member's_sign": {"agree": 2, "disagree": 0}, "on_each_pair's_order": {"agree": 0, "disagree": 0, "too_close_to_tell": 1}, "mean_difference": 7.85, "mean_absolute_difference_as_percent_of_the_mean_size": 17.2, "mean_absolute_difference_in_changes_between_members_as_percent_of_their_mean_size": null}}}, {"quantity": "the path's highest free energy above the separate reactants at 25 °C, in kJ/mol", "methods_and_checks": ["Each cluster is a free molecule, whose name gives the bond that breaks after a dash, or as atoms 1 and 2 of its SMILES, and one step's rate isn't a film's etch rate. The functionals' values are def2-TZVPD single points by PySCF 2.15.1, in SMD water unless another continuum is named, on B3LYP-D4's structures, which a learned potential proposed, and with B3LYP-D4's vibrations. Any CCSD(T) is Psi4 1.11's DLPNO, with MP2's correction to the basis limit and ωB97M-V's solvation. The separate reactants are the cluster alone, and the etchant with its waters, each at 1 mol/L but for water, which is pure. Every method's barrier is along the path whose top is the lowest found by ωB97M-V, though it may start from a minimum beside that path, and every method's highest free energy is on that same path, which needn't be the lowest by the other methods. These calculations missed their check against measurements. ωB97M-V's barriers are 13 kJ/mol (17%) off on average for molecules in water, and order 49 of 53 clearly different pairs rightly, but its differences are about as far off as the measured ones are large. Against films' etch rates it's 27 kJ/mol (30%) off for Si, Ge and their compounds, and 44 (54%) too low for metals' oxides. It orders only 24 of 35 clear pairs of films rightly, and wrongly makes nitride faster than silica in dilute HF, and Ge slower than Si in H₂O₂.", "The etchant's parts start together, and the cost of bringing them together from a dilute bath is left out."], "members": [{"member": "SiH₃–OH", "ωB97M-V": 45.6, "PBE0-D3(BJ)": 45.6, "r²SCAN-D4": 44.3, "LC-ωPBE-D3(BJ)": 45.9, "CCSD(T)": 51.7, "ωB97M-V in C-PCM": 47.2}, {"member": "SiH₂(SiH₃)–OH", "ωB97M-V": 45.8, "PBE0-D3(BJ)": 46.8, "r²SCAN-D4": 44.5, "LC-ωPBE-D3(BJ)": 45.9, "CCSD(T)": 55.4, "ωB97M-V in C-PCM": 51.1}, {"member": "Si(SiH₃)₃–OH", "ωB97M-V": 45.5, "PBE0-D3(BJ)": 54.2, "r²SCAN-D4": 51.9, "LC-ωPBE-D3(BJ)": 47.7, "ωB97M-V in C-PCM": 48.6}], "agreement": {"margin": 4.0, "all methods": {"on_each_member's_sign": {"agree": 3, "disagree": 0}, "on_each_pair's_order": {"agree": 0, "disagree": 0, "too_close_to_tell": 3}}, "PBE0-D3(BJ) against ωB97M-V": {"on_each_member's_sign": {"agree": 3, "disagree": 0}, "on_each_pair's_order": {"agree": 0, "disagree": 0, "too_close_to_tell": 3}, "mean_difference": 3.23, "mean_absolute_difference_as_percent_of_the_mean_size": 7.1, "mean_absolute_difference_in_changes_between_members_as_percent_of_their_mean_size": null}, "r²SCAN-D4 against ωB97M-V": {"on_each_member's_sign": {"agree": 3, "disagree": 0}, "on_each_pair's_order": {"agree": 0, "disagree": 0, "too_close_to_tell": 3}, "mean_difference": 1.27, "mean_absolute_difference_as_percent_of_the_mean_size": 6.6, "mean_absolute_difference_in_changes_between_members_as_percent_of_their_mean_size": null}, "LC-ωPBE-D3(BJ) against ωB97M-V": {"on_each_member's_sign": {"agree": 3, "disagree": 0}, "on_each_pair's_order": {"agree": 0, "disagree": 0, "too_close_to_tell": 3}, "mean_difference": 0.867, "mean_absolute_difference_as_percent_of_the_mean_size": 1.9, "mean_absolute_difference_in_changes_between_members_as_percent_of_their_mean_size": null}, "ωB97M-V in C-PCM against ωB97M-V": {"on_each_member's_sign": {"agree": 3, "disagree": 0}, "on_each_pair's_order": {"agree": 0, "disagree": 0, "too_close_to_tell": 3}, "mean_difference": 3.33, "mean_absolute_difference_as_percent_of_the_mean_size": 7.3, "mean_absolute_difference_in_changes_between_members_as_percent_of_their_mean_size": null}, "CCSD(T) against ωB97M-V": {"on_each_member's_sign": {"agree": 2, "disagree": 0}, "on_each_pair's_order": {"agree": 0, "disagree": 0, "too_close_to_tell": 1}, "mean_difference": 7.85, "mean_absolute_difference_as_percent_of_the_mean_size": 17.2, "mean_absolute_difference_in_changes_between_members_as_percent_of_their_mean_size": null}}}]}